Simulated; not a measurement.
{"material": "Fm-3m GeTe(110) on C2/m MgV₂O₆(001)", "family": "junctions of semiconductors and insulators", "design": {"substrate": "MgV2O6", "film": "GeTe Fm-3m", "fit": 1}, "method": "One abrupt interface between two stoichiometric slabs in vacuum, at 0 K, with the film strained to the substrate. Indices are on the axes of each space group's standard setting. Each crystal was relaxed beforehand in r²SCAN+rVV10 in VASP. The learned potential PET-MAD ranked its faces and endings, and with D3 chose the arrangement, and but for magnetic metals and some other magnets set the film's thinning and inner displacements and each slab's far face, which DFT holds as they are. r²SCAN+rVV10 in our DFT code (PAW, 480 eV, dipole correction) relaxed up to 6 Å on each side of the interface, and the same atoms of each slab alone, for up to three pairs of endings. The values are those of the pair with the highest work of separation less the cost of its two cuts, which is the potential's less what the bare slabs gain in DFT. Band edges are those of the unstrained bulk crystals in HSE06, plus any spin–orbit shift from r²SCAN in VASP, lined up by the atoms' potentials in each slab's middle, and followed to the interface along any field there.", "check_against_measurements": {"summary": "The valence offsets were compared with published measurements on 103 pairs, whatever face was measured, and the conduction offsets on 40, many of them derived from measured gaps. They were 0.91 and 0.93 eV off (root mean square). Half of the valence offsets were within 0.38 eV, but 19 missed by over 1 eV, and the worst by 3.9 eV. Sorted afterwards, those with a face that is said to be made neutral by a partly filled plane, or with a warning of a field, did no better than predicting no change, and those with a gap of over 6 eV were about 1.2 eV off. The work and the dipole are unchecked. About a fifth of the library was added after this comparison: most of its magnets, ordered alloys and semimetals, every crystal of over 24 atoms, and those with Pr, Nd or a noble gas.", "properties": {"valence offset": {"bar": "missed, with a mean error in a change of 0.92 eV, against a bar of 0.35 and 1.76 for predicting no change", "least_change_taken_as_resolved": "0.95 eV"}, "conduction offset": {"bar": "missed, with a mean error in a change of 0.70 eV, against a bar of 0.35 and 1.42 for predicting no change", "least_change_taken_as_resolved": "0.95 eV"}}}, "known_limit": "Our DFT code often warns that a k-mesh, which is shifted off Γ, lacks the crystal's symmetry. For 107 bulk crystals with that warning, the HSE06 gaps were within 0.1 eV of VASP's. Its effect on the slabs is untested.", "warnings": ["Spin–orbit coupling may close or invert GeTe's gap, which these edges don't allow for, so they may be out by a few tenths of an eV.", "Nothing tests how far the two crystals would react in time, or whether this interface could be grown. Other faces, endings or oxygen contents can give very different values."], "substrate": {"formula": "MgV2O6", "space_group": "C2/m", "lattice_lengths_A": [9.242, 3.469, 6.634], "face": "(001)", "cells_in_the_ending": 1, "outer_planes_before_relaxing": "O, V at 0.5 Å, O at 0.9 Å, O at 2.0 Å", "on_the_relaxed_bare_face": "each element's outermost atom lies at a depth of 0.0 Å for O, 0.6 Å for V and 2.8 Å for Mg", "hse06_gap_eV": 3.98, "r2scan_rvv10_gap_without_spin_orbit_coupling_eV": 2.85, "spin_orbit_coupling_included": false, "bare_ionisation_energy_eV": 8.02, "bare_electron_affinity_eV": 4.04}, "film": {"formula": "GeTe", "space_group": "Fm-3m", "lattice_lengths_A": [5.945, 5.945, 5.945], "face": "(110)", "cells_in_the_ending": 1, "outer_planes_before_relaxing": "GeTe, GeTe at 2.1 Å", "on_the_relaxed_bare_face": "each element's outermost atom lies at a depth of 0.0 Å for Te and 0.4 Å for Ge", "note": "The lattice lengths are the unstrained crystal's, and the bare levels the strained film's.", "hse06_gap_eV": 0.28, "r2scan_rvv10_gap_without_spin_orbit_coupling_eV": 0.12, "spin_orbit_coupling_included": true, "bare_ionisation_energy_eV": 4.5, "bare_electron_affinity_eV": 4.22}, "fit": "4 cells of GeTe(110) on 6 of MgV₂O₆(001), with [1-11] along [110], in 96.2 Å² and 250 atoms; the film is strained by +1.1% and −4.8% in the plane and +0.6% along its normal", "values": {"valence_offset_eV": 3.16, "conduction_offset_eV": -0.54, "work_of_separation_J_per_m2": 0.27, "shortest_distance_across_A": 2.65, "interface_dipole_eV": -0.35, "alignment": "straddling (type I), with the lower conduction edge in GeTe and the higher valence edge in GeTe"}, "standard_errors": {}, "definitions": {"valence_offset_eV": "The film's valence edge less the substrate's.", "conduction_offset_eV": "The film's conduction edge less the substrate's.", "work_of_separation_J_per_m2": "The energy to part the interface into two relaxed slabs, with the film still strained.", "shortest_distance_across_A": "The shortest distance between an atom of the substrate and one of the film.", "interface_dipole_eV": "How far joining raises the film's levels against the substrate's, from where a common vacuum level puts them."}, "search": ["the learned potential PET-MAD, with D3's dispersion, relaxed 32 placings, and has a work of separation of 0.30 J/m² for this one", "MgV₂O₆ ends, before relaxing and in one cell of its face, in O, V at 0.5 Å, O at 0.9 Å, O at 2.0 Å", "GeTe ends, before relaxing and in one cell of its face, in GeTe, GeTe at 2.1 Å"], "other_endings": [], "bonding": "shortest distance across 2.65 Å (Ge–O, the film's atom first); contacts within 1.17 times their covalent radii and 0.7 Å of both atoms' shortest: Te–V 1.0 per nm² at 3.05 Å", "structure": {"cell_A": [[-3.469, 9.242, 0.0], [-10.406, 0.0, 0.0], [0.0, 0.0, 56.0]], "symbols": "O V O O Mg O O V O O V O O Mg O O V O O V O O Mg O O V O O V O O Mg O O V O O V O O Mg O O V O O V O O Mg O O V O O V O O Mg O O V O O V O O Mg O O V O O V O O Mg O O V O O V O O Mg O O V O O V O O Mg O O V O O V O O Mg O O V O O V O O Mg O O V O O V O O Mg O O V O O V O O Mg O O V O O V O O Mg O O V O O V O O Mg O O V O O V O O Mg O O V O Ge Te Ge Te Ge Te Ge Te Ge Te Ge Te Ge Te Ge Te Ge Te Ge Te Ge Te Ge Te Ge Te Ge Te Ge Te Ge Te Ge Te Ge Te Ge Te Ge Te Ge Te Ge Te Ge Te Ge Te Ge Te Ge Te Ge Te Ge Te Ge Te Ge Te Ge Te Ge Te Ge Te Ge Te Ge Te Ge Te Ge Te Ge Te Ge Te Ge Te Ge Te Ge Te Ge Te Ge Te", "substrate_atoms": 162, "positions_from_the_learned_potential_A": [[-6.94, 5.67, 7.25], [-5.2, 5.91, 7.9], [-5.2, 7.46, 8.38], [-5.2, 4.99, 9.3], [-5.21, 8.56, 10.06], [-6.94, 7.42, 10.77], [-6.94, 4.98, 11.8], [-6.94, 6.6, 12.21], [-5.2, 6.85, 12.76], [-6.94, 8.28, 13.5], [-5.2, 8.55, 14.04], [-6.94, 5.56, 14.43], [-5.2, 7.72, 15.49], [-6.94, 6.58, 16.17], [-5.2, 5.45, 16.84], [-6.94, 7.61, 17.9], [-6.94, 9.24, 18.3], [-6.94, 4.88, 18.83], [-5.2, 6.32, 19.58], [-6.94, 6.58, 20.1], [-6.94, 8.19, 20.51], [-6.94, 5.74, 21.56], [-8.68, 4.66, 22.24], [-5.13, 8.16, 22.91], [-5.14, 5.7, 23.93], [-5.16, 7.28, 24.33], [-6.89, 7.55, 24.88], [-5.2, 1.05, 7.25], [-3.47, 1.29, 7.9], [-3.46, 2.84, 8.38], [-3.47, 0.37, 9.3], [-3.47, 3.94, 10.06], [-5.2, 2.8, 10.77], [-5.2, 0.35, 11.8], [-5.2, 1.97, 12.21], [-3.47, 2.22, 12.76], [-5.2, 3.66, 13.5], [-3.47, 3.93, 14.04], [-5.2, 0.94, 14.43], [-3.47, 3.1, 15.49], [-5.2, 1.96, 16.17], [-3.47, 0.83, 16.84], [-5.2, 2.99, 17.9], [-5.2, 4.62, 18.3], [-5.2, 0.26, 18.83], [-3.47, 1.7, 19.58], [-5.2, 1.95, 20.11], [-5.21, 3.57, 20.52], [-5.2, 1.12, 21.56], [-6.94, 0.01, 22.21], [-3.54, 3.54, 23.01], [-3.55, 1.06, 23.94], [-3.48, 2.62, 24.39], [-5.21, 2.88, 25.31], [-3.47, 5.67, 7.25], [-12.14, 5.91, 7.9], [-12.14, 7.46, 8.38], [-12.14, 4.99, 9.3], [-12.14, 8.56, 10.06], [-3.47, 7.42, 10.77], [-3.47, 4.98, 11.8], [-3.47, 6.6, 12.21], [-12.14, 6.85, 12.76], [-3.47, 8.28, 13.5], [-12.14, 8.55, 14.04], [-3.47, 5.56, 14.43], [-12.14, 7.72, 15.49], [-3.47, 6.58, 16.17], [-12.14, 5.45, 16.84], [-3.47, 7.61, 17.9], [-3.47, 9.24, 18.3], [-3.47, 4.88, 18.83], [-12.14, 6.32, 19.58], [-3.47, 6.59, 20.1], [-3.45, 8.2, 20.52], [-3.46, 5.75, 21.56], [-5.21, 4.67, 22.2], [-12.12, 8.17, 23.02], [-12.17, 5.71, 23.99], [-12.14, 7.28, 24.43], [-3.48, 7.58, 25.05], [-1.73, 1.05, 7.25], [-10.4, 1.29, 7.9], [-10.4, 2.84, 8.38], [-10.4, 0.37, 9.3], [-10.41, 3.94, 10.06], [-1.73, 2.8, 10.77], [-1.73, 0.35, 11.8], [-1.73, 1.97, 12.21], [-10.41, 2.22, 12.76], [-1.73, 3.66, 13.5], [-10.41, 3.93, 14.04], [-1.73, 0.94, 14.43], [-10.41, 3.1, 15.49], [-1.73, 1.96, 16.17], [-10.41, 0.83, 16.84], [-1.73, 2.99, 17.9], [-1.73, 4.62, 18.3], [-1.73, 0.26, 18.83], [-10.41, 1.7, 19.58], [-1.74, 1.96, 20.11], [-1.73, 3.58, 20.54], [-1.73, 1.14, 21.57], [-3.46, 0.0, 22.22], [-10.42, 3.57, 23.13], [-10.42, 1.1, 24.01], [-10.43, 2.64, 24.51], [-1.86, 2.86, 25.03], [-10.41, 5.67, 7.25], [-8.67, 5.91, 7.9], [-8.67, 7.46, 8.38], [-8.67, 4.99, 9.3], [-8.68, 8.56, 10.06], [-10.41, 7.42, 10.77], [-10.41, 4.98, 11.8], [-10.4, 6.6, 12.21], [-8.67, 6.85, 12.76], [-10.41, 8.28, 13.5], [-8.67, 8.55, 14.04], [-10.41, 5.56, 14.43], [-8.67, 7.72, 15.49], [-10.41, 6.58, 16.17], [-8.67, 5.45, 16.84], [-10.41, 7.61, 17.9], [-10.41, 9.24, 18.3], [-10.41, 4.88, 18.83], [-8.67, 6.32, 19.58], [-10.41, 6.57, 20.11], [-10.41, 8.19, 20.51], [-10.41, 5.74, 21.57], [-12.16, 4.67, 22.24], [-8.72, 8.12, 22.95], [-8.66, 5.68, 23.98], [-8.67, 7.26, 24.37], [-10.38, 7.51, 25.07], [-8.67, 1.05, 7.25], [-6.93, 1.29, 7.9], [-6.93, 2.84, 8.38], [-6.93, 0.37, 9.3], [-6.94, 3.94, 10.06], [-8.67, 2.8, 10.77], [-8.67, 0.35, 11.8], [-8.67, 1.97, 12.21], [-6.94, 2.22, 12.76], [-8.67, 3.66, 13.5], [-6.94, 3.93, 14.04], [-8.67, 0.94, 14.43], [-6.94, 3.1, 15.49], [-8.67, 1.96, 16.17], [-6.94, 0.83, 16.84], [-8.67, 2.99, 17.9], [-8.67, 4.62, 18.3], [-8.67, 0.26, 18.83], [-6.94, 1.7, 19.58], [-8.67, 1.95, 20.11], [-8.67, 3.57, 20.55], [-8.67, 1.12, 21.57], [-10.39, 0.03, 22.23], [-6.88, 3.55, 23.06], [-6.91, 1.06, 23.94], [-6.97, 2.61, 24.42], [-8.61, 2.87, 25.06], [-8.82, 5.24, 48.37], [-7.23, 7.41, 48.75], [-5.42, 6.33, 46.83], [-7.2, 3.95, 46.52], [-8.8, 5.24, 44.28], [-7.21, 7.44, 44.4], [-5.44, 6.3, 42.33], [-7.17, 3.99, 42.33], [-8.9, 5.15, 40.22], [-7.17, 7.46, 40.22], [-5.44, 6.3, 38.1], [-7.17, 3.99, 38.1], [-8.9, 5.15, 35.99], [-7.17, 7.46, 35.99], [-5.44, 6.3, 33.88], [-7.17, 3.99, 33.88], [-8.75, 5.18, 31.82], [-7.2, 7.44, 31.86], [-5.37, 6.3, 29.47], [-7.23, 3.99, 29.71], [-8.8, 5.26, 27.81], [-7.27, 7.46, 27.75], [-5.35, 2.93, 48.37], [-3.76, 5.1, 48.75], [-1.95, 4.02, 46.83], [-3.73, 1.64, 46.52], [-5.34, 2.93, 44.28], [-3.75, 5.13, 44.4], [-1.97, 3.99, 42.33], [-3.7, 1.68, 42.33], [-5.44, 2.84, 40.22], [-3.7, 5.15, 40.22], [-1.97, 3.99, 38.1], [-3.7, 1.68, 38.1], [-5.44, 2.84, 35.99], [-3.7, 5.15, 35.99], [-1.97, 3.99, 33.88], [-3.7, 1.68, 33.88], [-5.32, 2.92, 31.86], [-3.72, 5.13, 31.81], [-2.0, 4.07, 29.4], [-3.65, 1.63, 29.61], [-5.3, 3.01, 27.3], [-3.72, 5.17, 27.45], [-1.88, 0.62, 48.37], [-10.7, 2.79, 48.75], [-8.89, 1.7, 46.83], [-3.73, 8.57, 46.52], [-1.87, 0.62, 44.28], [-10.68, 2.82, 44.4], [-8.9, 1.68, 42.33], [-3.7, 8.61, 42.33], [-1.97, 0.53, 40.22], [-10.64, 2.84, 40.22], [-8.9, 1.68, 38.1], [-3.7, 8.61, 38.1], [-1.97, 0.53, 35.99], [-10.64, 2.84, 35.99], [-8.9, 1.68, 33.88], [-3.7, 8.61, 33.88], [-1.92, 0.64, 31.81], [-10.69, 2.84, 31.84], [-8.79, 1.71, 29.48], [-3.71, 8.56, 29.59], [-1.82, 0.63, 27.72], [-10.61, 2.78, 27.59], [-12.29, 7.55, 48.37], [-7.23, 0.48, 48.75], [-8.89, 8.64, 46.83], [-10.67, 6.26, 46.52], [-12.27, 7.55, 44.28], [-7.21, 0.51, 44.4], [-8.9, 8.61, 42.33], [-10.64, 6.3, 42.33], [-12.37, 7.46, 40.22], [-7.17, 0.53, 40.22], [-8.9, 8.61, 38.1], [-10.64, 6.3, 38.1], [-12.37, 7.46, 35.99], [-7.17, 0.53, 35.99], [-8.9, 8.61, 33.88], [-10.64, 6.3, 33.88], [-12.27, 7.53, 31.92], [-7.22, 0.53, 31.87], [-8.87, 8.7, 29.57], [-10.68, 6.29, 29.65], [-12.19, 7.61, 27.73], [-7.16, 0.55, 27.6]], "relaxed_positions_A": [[-6.94, 5.67, 7.25], [-5.2, 5.91, 7.9], [-5.2, 7.46, 8.38], [-5.2, 4.99, 9.3], [-5.21, 8.56, 10.06], [-6.94, 7.42, 10.77], [-6.94, 4.98, 11.8], [-6.94, 6.6, 12.21], [-5.2, 6.85, 12.76], [-6.94, 8.28, 13.5], [-5.2, 8.55, 14.04], [-6.94, 5.56, 14.43], [-5.2, 7.72, 15.49], [-6.94, 6.58, 16.17], [-5.2, 5.45, 16.84], [-6.94, 7.61, 17.9], [-6.94, 9.24, 18.3], [-6.94, 4.88, 18.83], [-5.2, 6.32, 19.58], [-6.94, 6.58, 20.12], [-6.94, 8.2, 20.51], [-6.94, 5.75, 21.57], [-8.67, 4.6, 22.28], [-5.12, 8.15, 22.89], [-5.12, 5.69, 23.92], [-5.14, 7.27, 24.32], [-6.85, 7.55, 24.86], [-5.2, 1.05, 7.25], [-3.47, 1.29, 7.9], [-3.46, 2.84, 8.38], [-3.47, 0.37, 9.3], [-3.47, 3.94, 10.06], [-5.2, 2.8, 10.77], [-5.2, 0.35, 11.8], [-5.2, 1.97, 12.21], [-3.47, 2.22, 12.76], [-5.2, 3.66, 13.5], [-3.47, 3.93, 14.04], [-5.2, 0.94, 14.43], [-3.47, 3.1, 15.49], [-5.2, 1.96, 16.17], [-3.47, 0.83, 16.84], [-5.2, 2.99, 17.9], [-5.2, 4.62, 18.3], [-5.2, 0.26, 18.83], [-3.47, 1.7, 19.58], [-5.2, 1.96, 20.11], [-5.21, 3.58, 20.51], [-5.2, 1.12, 21.56], [-6.93, -0.01, 22.23], [-3.51, 3.51, 22.95], [-3.54, 1.03, 23.93], [-3.52, 2.61, 24.36], [-5.23, 2.87, 25.12], [-3.47, 5.67, 7.25], [-12.14, 5.91, 7.9], [-12.14, 7.46, 8.38], [-12.14, 4.99, 9.3], [-12.14, 8.56, 10.06], [-3.47, 7.42, 10.77], [-3.47, 4.98, 11.8], [-3.47, 6.6, 12.21], [-12.14, 6.85, 12.76], [-3.47, 8.28, 13.5], [-12.14, 8.55, 14.04], [-3.47, 5.56, 14.43], [-12.14, 7.72, 15.49], [-3.47, 6.58, 16.17], [-12.14, 5.45, 16.84], [-3.47, 7.61, 17.9], [-3.47, 9.24, 18.3], [-3.47, 4.88, 18.83], [-12.14, 6.32, 19.58], [-3.47, 6.59, 20.12], [-3.45, 8.21, 20.52], [-3.46, 5.76, 21.56], [-5.21, 4.61, 22.23], [-12.12, 8.16, 23.02], [-12.16, 5.71, 23.99], [-12.12, 7.28, 24.43], [-3.45, 7.58, 25.04], [-1.73, 1.05, 7.25], [-10.4, 1.29, 7.9], [-10.4, 2.84, 8.38], [-10.4, 0.37, 9.3], [-10.41, 3.94, 10.06], [-1.73, 2.8, 10.77], [-1.73, 0.35, 11.8], [-1.73, 1.97, 12.21], [-10.41, 2.22, 12.76], [-1.73, 3.66, 13.5], [-10.41, 3.93, 14.04], [-1.73, 0.94, 14.43], [-10.41, 3.1, 15.49], [-1.73, 1.96, 16.17], [-10.41, 0.83, 16.84], [-1.73, 2.99, 17.9], [-1.73, 4.62, 18.3], [-1.73, 0.26, 18.83], [-10.41, 1.7, 19.58], [-1.73, 1.97, 20.12], [-1.73, 3.58, 20.54], [-1.72, 1.15, 21.57], [-3.45, -0.03, 22.24], [-10.42, 3.58, 23.14], [-10.4, 1.09, 24.03], [-10.41, 2.64, 24.53], [-1.88, 2.85, 25.02], [-10.41, 5.67, 7.25], [-8.67, 5.91, 7.9], [-8.67, 7.46, 8.38], [-8.67, 4.99, 9.3], [-8.68, 8.56, 10.06], [-10.41, 7.42, 10.77], [-10.41, 4.98, 11.8], [-10.4, 6.6, 12.21], [-8.67, 6.85, 12.76], [-10.41, 8.28, 13.5], [-8.67, 8.55, 14.04], [-10.41, 5.56, 14.43], [-8.67, 7.72, 15.49], [-10.41, 6.58, 16.17], [-8.67, 5.45, 16.84], [-10.41, 7.61, 17.9], [-10.41, 9.24, 18.3], [-10.41, 4.88, 18.83], [-8.67, 6.32, 19.58], [-10.41, 6.57, 20.13], [-10.41, 8.19, 20.52], [-10.41, 5.73, 21.58], [-12.16, 4.61, 22.29], [-8.71, 8.11, 22.95], [-8.64, 5.69, 23.98], [-8.65, 7.26, 24.38], [-10.37, 7.5, 25.06], [-8.67, 1.05, 7.25], [-6.93, 1.29, 7.9], [-6.93, 2.84, 8.38], [-6.93, 0.37, 9.3], [-6.94, 3.94, 10.06], [-8.67, 2.8, 10.77], [-8.67, 0.35, 11.8], [-8.67, 1.97, 12.21], [-6.94, 2.22, 12.76], [-8.67, 3.66, 13.5], [-6.94, 3.93, 14.04], [-8.67, 0.94, 14.43], [-6.94, 3.1, 15.49], [-8.67, 1.96, 16.17], [-6.94, 0.83, 16.84], [-8.67, 2.99, 17.9], [-8.67, 4.62, 18.3], [-8.67, 0.26, 18.83], [-6.94, 1.7, 19.58], [-8.67, 1.96, 20.12], [-8.68, 3.58, 20.54], [-8.68, 1.13, 21.57], [-10.38, 0.02, 22.26], [-6.92, 3.53, 22.99], [-6.93, 1.05, 23.92], [-6.94, 2.61, 24.39], [-8.6, 2.88, 25.05], [-8.85, 5.21, 48.36], [-7.26, 7.38, 48.74], [-5.45, 6.3, 46.83], [-7.23, 3.92, 46.52], [-8.84, 5.21, 44.27], [-7.25, 7.41, 44.39], [-5.47, 6.27, 42.33], [-7.2, 3.96, 42.33], [-8.94, 5.12, 40.21], [-7.2, 7.43, 40.21], [-5.47, 6.27, 38.1], [-7.2, 3.96, 38.1], [-8.94, 5.12, 35.99], [-7.2, 7.43, 35.99], [-5.47, 6.27, 33.87], [-7.2, 3.96, 33.87], [-8.78, 5.23, 31.91], [-7.23, 7.45, 31.83], [-5.4, 6.32, 29.42], [-7.21, 3.98, 29.67], [-8.83, 5.25, 27.82], [-7.34, 7.5, 27.72], [-5.38, 2.9, 48.36], [-3.8, 5.07, 48.74], [-1.98, 3.98, 46.83], [-3.76, 1.61, 46.52], [-5.37, 2.9, 44.27], [-3.78, 5.1, 44.39], [-2.0, 3.96, 42.33], [-3.73, 1.65, 42.33], [-5.47, 2.81, 40.21], [-3.73, 5.12, 40.21], [-2.0, 3.96, 38.1], [-3.73, 1.65, 38.1], [-5.47, 2.81, 35.99], [-3.73, 5.12, 35.99], [-2.0, 3.96, 33.87], [-3.73, 1.65, 33.87], [-5.33, 2.93, 31.92], [-3.76, 5.13, 31.77], [-2.05, 4.08, 29.37], [-3.67, 1.63, 29.59], [-5.34, 2.95, 27.77], [-3.78, 5.15, 27.45], [-1.92, 0.58, 48.36], [-10.73, 2.76, 48.74], [-8.92, 1.67, 46.83], [-3.76, 8.54, 46.52], [-1.9, 0.59, 44.27], [-10.71, 2.79, 44.39], [-8.94, 1.65, 42.33], [-3.73, 8.58, 42.33], [-2.0, 0.49, 40.21], [-10.67, 2.81, 40.21], [-8.94, 1.65, 38.1], [-3.73, 8.58, 38.1], [-2.0, 0.49, 35.99], [-10.67, 2.81, 35.99], [-8.94, 1.65, 33.87], [-3.73, 8.58, 33.87], [-1.87, 0.64, 31.91], [-10.7, 2.83, 31.83], [-8.83, 1.71, 29.41], [-3.73, 8.6, 29.54], [-1.86, 0.62, 27.67], [-10.64, 2.83, 27.56], [-12.32, 7.52, 48.36], [-7.26, 0.45, 48.74], [-8.92, 8.61, 46.83], [-10.7, 6.23, 46.52], [-12.3, 7.52, 44.27], [-7.25, 0.48, 44.39], [-8.94, 8.58, 42.33], [-10.67, 6.27, 42.33], [-12.4, 7.43, 40.21], [-7.2, 0.49, 40.21], [-8.94, 8.58, 38.1], [-10.67, 6.27, 38.1], [-12.4, 7.43, 35.99], [-7.2, 0.49, 35.99], [-8.94, 8.58, 33.87], [-10.67, 6.27, 33.87], [-12.27, 7.54, 31.94], [-7.24, 0.53, 31.85], [-8.96, 8.7, 29.52], [-10.7, 6.28, 29.63], [-12.25, 7.58, 27.75], [-7.22, 0.56, 27.53]], "largest_force_eV_per_A": 0.056}, "run_times": ["structure search with the learned potential PET-MAD and D3 (250 atoms): 484 s on 16 vCPUs (AMD EPYC).", "r²SCAN+rVV10 potentials and edges of a bulk crystal in our DFT code, 2 runs (2 to 9 atoms): 3 to 6 s each on 16 vCPUs (AMD EPYC).", "HSE06 band edges of a bulk crystal in our DFT code, 2 runs (2 to 9 atoms): 5 to 11 s each on 16 vCPUs (AMD EPYC, Intel Xeon).", "r²SCAN+rVV10 relaxation of a slab in our DFT code, 3 runs (88 to 250 atoms): 112 to 1,987 s each on 16 vCPUs (Intel Xeon).", "r²SCAN+rVV10 single point of a slab in our DFT code, 3 runs (88 to 250 atoms): 62 to 584 s each on 16 vCPUs (AMD EPYC, Intel Xeon)."]}